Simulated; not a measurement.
{"formula": "Ti6NiIn2", "space_group": "P-62m", "property": "orbital make-up of the electronic states", "method": {"name": "r²SCAN, with Löwdin's projections of the states", "program": "our DFT code", "known_error": "In our tests on 61 crystals, our DFT code and VASP agreed within 0.05 eV on a centre and 1 point on a share nine times in ten, but another choice of orbitals often changes a share by 10 to 60% of itself, and typically moves a centre by 0.1 eV, or by 0.3 for an early metal's d and 0.7 for a metal's p."}, "notes": ["Our DFT code projects the states on free atoms' orbitals, made orthogonal by Löwdin's method, and our own script averages over energy, so counts and shares are approximate.", "A shell's centre is the mean energy of the middle 80% of its filled states, over all its element's atoms, and its marks are the means around their 10% and 90% points. Its count includes its share of the bonds, so a formally empty shell has one too.", "Energies are from the Fermi level, and states are counted down to −12 eV, or −17 for Ti 3d, In 5s and In 5p. A shell may have gaps between its marks, so its centre is a mean and needn't be a level. Weight in a distant band can pull a mark far out, and the centre too.", "Densities of states are of both spins, and are converged to about 5%, except beside narrow peaks and in dips. Those at the Fermi level are averaged over about 0.1 eV, so beside a steep edge they take in its tail.", "The rest of the states lies in shells that aren't named, such as most elements' outer s, or in no orbital, as between the atoms. Most metals' empty p shells aren't projected on, so their neighbours' counts and shares take in part of that weight.", "These states are calculated without spin–orbit coupling, which would split In 5p.", "The remaining notes are on the crystal's structure and ground state.", "r²SCAN can give a metal moments that are too large, or that the real one lacks, and can choose the wrong order."], "caution": "The crystal's structure or ground state is in some doubt; see the notes after the results.", "values": {"filled_shells": {"Ti 3d": {"electrons_per_atom": 2.9, "centre_eV": -1.17, "lower_mark_eV": -3.4, "upper_mark_eV": -0.2}, "Ni 3d": {"electrons_per_atom": 8.7, "centre_eV": -2.86, "lower_mark_eV": -3.4, "upper_mark_eV": -1.7}, "In 5s": {"electrons_per_atom": 1.2, "centre_eV": -5.87, "lower_mark_eV": -7.7, "upper_mark_eV": -2.5}, "In 5p": {"electrons_per_atom": 2.7, "centre_eV": -2.24, "lower_mark_eV": -5.2, "upper_mark_eV": -0.7}}, "states_at_the_fermi_level_per_eV_per_atom": 0.61, "mean_states_per_eV_per_atom_in_ranges_from_the_fermi_level": {"−1.5 to 0 eV": 1.21, "−0.3 to 0 eV": 1.24, "0 to 0.3 eV": 0.47, "0 to 1.5 eV": 1.03}, "shares_at_the_fermi_level_percent": {"Ti 3d": 80, "Ni 3d": 5, "In 5p": 5, "the rest": 10}, "states_at_the_fermi_level_per_eV_per_atom_of_its_element": {"Ti 3d": 0.73, "Ni 3d": 0.29, "In 5s": 0.008, "In 5p": 0.13}}, "structure": {"cell": {"a": 7.612, "c": 3.182}, "sites": [["Ti", "3f", 0.3772, 0, 0], ["Ti", "3g", 0.7559, 0, 0.5], ["Ni", "1a", 0, 0, 0], ["In", "2d", "1/3", "2/3", 0.5]], "relaxed_in": "r²SCAN", "starting_structure": "a guess, made by putting other elements into a known structure and scaling its cell"}, "ground_state": {"method": "r²SCAN", "program": "our DFT code", "energy_above_hull_meV_per_atom": 37, "magnetic_order": "antiferromagnetic"}, "notes_on_the_results": {"notes": ["Within 1.5 eV of the Fermi level the density of states, per eV and atom and averaged over about 0.1 eV, is highest (1.90) at −0.35 eV. It stays above half of that from −1.28 to −0.08 eV. Within 1.5 eV of the Fermi level it is lowest (0.47) at +0.20 eV.", "The remaining notes are on the crystal's structure and ground state.", "In its magnetic order, a distortion shifts atoms by up to 0.01 Å, which is averaged out in the structure that is given."]}, "run_times": {"this_property": ["Our DFT code, r²SCAN single point with density of states (18 atoms, 6×6×6 k-mesh, 1,100-point k-mesh for the density of states, spin-polarised): 3.0 min on 16 vCPUs (AMD EPYC)."]}}